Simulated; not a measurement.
{"formula": "Sr5CrN5", "space_group": "C2/m", "property": "elastic stiffness", "method": {"name": "r²SCAN, from the stresses under strains of about 1% with the atoms relaxed, at 0 K", "program": "dft", "known_error": "In our tests of r²SCAN on semiconductors and insulators without moments, the bulk modulus was typically 6% from the measured one (167 crystals), and the shear modulus 4%, mostly too high (57). The strained cells have tetrahedra with Blöchl's correction."}, "notes": ["The constants are the independent ones, in Voigt's notation, with x along a and y in the plane of a and b.", "The first three moduli are a polycrystal's, as Hill's means of Reuss's and Voigt's bounds, and they give the sound speeds and the Debye temperature. The hydrostatic bulk modulus is a single crystal's, in the limit of zero pressure. The minimum conductivity is Cahill's estimate of what vibrations alone would carry in the same solid fully disordered, at high temperature, and isn't the crystal's.", "An elastically stable crystal can still have unstable vibrations."], "caution": "The crystal's structure or ground state is in some doubt; see the notes after the results.", "values": {"bulk_modulus_GPa": 48.7, "shear_modulus_GPa": 27.3, "young_modulus_GPa": 68.9, "poisson_ratio": 0.26, "elastically_stable": true, "elastic_constants_GPa": {"C11": 99.8, "C12": 32.5, "C13": 20.7, "C22": 109, "C23": 30.5, "C33": 73.5, "C44": 15.0, "C55": 26.3, "C66": 37.8, "C15": 1.1, "C25": -2.5, "C35": 7.3, "C46": -1.0}, "density_g_per_cm3": 3.96, "hydrostatic_bulk_modulus_GPa": 47.5, "bulk_modulus_bounds_GPa": [47.5, 50.0], "shear_modulus_bounds_GPa": [25.5, 29.1], "universal_anisotropy_index": 0.76, "bulk_over_shear_modulus": 1.79, "young_moduli_along_x_y_z_GPa": [88.0, 89.4, 61.2], "linear_compressibilities_along_x_y_z_per_TPa": [6.53, 4.29, 10.3], "longitudinal_sound_speed_km_per_s": 4.63, "transverse_sound_speed_km_per_s": 2.62, "mean_sound_speed_km_per_s": 2.92, "debye_temperature_K": 313, "minimum_lattice_thermal_conductivity_W_per_m_K": 0.71}, "structure": {"cell": {"a": 10.031, "b": 11.181, "c": 8.948, "beta": 110.74}, "sites": [["Sr", "4i", 0.0748, 0, 0.1969], ["Sr", "4i", 0.337, 0, 0.0097], ["Sr", "4i", 0.3901, 0, 0.6137], ["Sr", "8j", 0.1728, 0.2687, 0.7586], ["Cr", "4g", 0, 0.243, 0], ["N", "4i", 0.3423, 0, 0.3147], ["N", "8j", 0.0663, 0.3333, 0.1691], ["N", "8j", 0.1326, 0.1495, 0.9855]], "relaxed_in": "r²SCAN", "starting_structure": "a guess, made by putting other elements into another crystal's structure, and relaxing or resizing it with learned potentials"}, "ground_state": {"method": "r²SCAN", "program": "dft", "energy_above_hull_meV_per_atom": 2, "magnetic_order": "none"}, "notes_on_the_results": {"notes": ["The remaining notes are on the crystal's structure and ground state.", "In r²SCAN, a gap as narrow as this crystal's is often half the real one, or less."]}, "run_times": {"this_property": ["r²SCAN relaxation in a fixed cell for the elastic constants, 9 runs (22 atoms, 648 k-points): from 90 s (5 steps) to 3.8 min (6 steps) on 16 vCPUs (Intel Xeon), summing to 21 min.", "r²SCAN single point for the elastic constants (22 atoms, 648 k-points): 94 s on 16 vCPUs (Intel Xeon).", "Together these used 6.1 vCPU-hours."]}}